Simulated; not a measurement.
{"reaction": "RuClF4 + HCl → RuCl2F3 + HF", "what": "Protolysis in the gas: the Cl of HCl takes the place of F on Ru, and that leaves with its H.", "about": "One reaction of two uncharged molecules in the gas. The first is a precursor for atomic layer or chemical vapour deposition, a fragment of one or the product of its earlier exchanges, and the other a co-reactant, etchant, by-product or radical that it may meet. Such reactions run where doses overlap, and are only analogues of those on a surface. The reaction was listed by rule, so the same pair may react faster in another way, and its molecules may never have been made. Each is taken as a monomer, though some, such as BH3 and many of Al's, dimerise. Formulas show which atoms are joined, and no multiple bonds.", "method": {"program": "PySCF 2.15.1, in Gaussian basis sets with density fitting. Elements beyond Kr have scalar-relativistic core potentials, and lighter ones no relativity.", "search": "The learned potential OrbMol-v2 searched each molecule's shapes, conformers and spins. It sought the path from random guesses with the bonds half made, and by drawing the free molecules together, and followed each saddle down on both sides. Isomers of one complex are taken to interconvert freely.", "structures": "The lowest few forms of each molecule and the lowest path's saddles were relaxed in ωB97X-D3(BJ), in def2-TZVP with def2-SVP on C and H. So were that path's intermediates, and the reactants' complex and the deepest one where the potential binds them by over 34 kJ/mol, in one whole spin. That functional also gave the harmonic vibrations (by finite differences), the dipoles, the Mayer bond orders and the Hirshfeld charges, whose free atoms are spherical, spin-restricted Hartree–Fock ones.", "energies": "Single points on those structures in def2-TZVPD, with no counterpoise correction. ωB97M-V is the main method, and each molecule has the spin that is lowest in it. Open shells are unrestricted, and so is a singlet saddle, pair's complex or molecule with a partly filled d shell, where ωB97X-D3(BJ) finds that lower. Those states were tested for stability only in that functional, from which the others start. The d⁰ molecules of Cr, Ru and Os were tested too, unless a doubt says otherwise, but are taken as open shells only where all four functionals prefer that by 8 kJ/mol or more, since exact exchange favours it. Other singlet molecules are restricted and untested. r²SCAN has no exact exchange, and usually puts barriers too low. Spin–orbit coupling is left out, but for the levels of free O, OH and halogen atoms, which are from separate first-order PBE0 runs in our DFT code.", "CCSD(T)": "On restricted Hartree–Fock orbitals with a frozen core, in def2-TZVPP, plus MP2's change on going to def2-QZVPP. It isn't extrapolated to a complete basis. Transition metals' outer s and p shells, and the d shells of Ga to Br and In to I, are correlated in these valence bases with no counterpoise correction, which overbinds their saddles and complexes (by up to 26 kJ/mol, or 39%, in a few tests in MP2).", "thermal_terms": "Ideal gases at 1 bar, of rigid rotors with unscaled harmonic vibrations, each in one conformer. The entropy of modes under about 100 cm⁻¹ is damped by Grimme's formula. All the methods share these terms.", "rates": "Transition-state theory from the free reactants over each saddle, with Eckart's tunnelling. That is in series with their meeting, as hard spheres 5 Å across, and with the products' parting, by detailed balance with such a meeting (or for a single product, with its falling apart at kT/h). They're forward rates, in the limit of high pressure, with any complex in a steady state. An error of 10 kJ/mol changes one eightfold at 300 °C. The shared entropies' error can be tenfold too, and isn't in the spread."}, "known_errors": ["Against measurements on small molecules, ωB97M-V missed three of our five marks. Its reaction enthalpies are off by 7 kJ/mol on average (8%) in 27 cases with no transition metal, which passed, and by 20 (24%) in 14 with one, which missed. Its 16 rates of abstraction are off threefold on average, which passed. Its 12 other rates are off twentyfold, and their changes between like cases by 106%, which missed. The worst are its only two of transition metals: Ti(NMe2)4 with NH3 is ten million times too slow, for no known reason, and Fe(CO)4 with H2, which changes spin, 20,000 times too fast. Its 20 activation energies are off by 7 kJ/mol (42%), which missed. In that order CCSD(T), which lacks that Ti case, is off by 6%, 16%, elevenfold, eightfold and 21%. Four more cases have no calculated rate. Nearly all the rates are of silanes and germanes, and none is of Mo, W, Ru, Rh or Ir, nor of an exchange between centres, a silylation, an addition to an oxo or a transfer of O.", "In 47 random cases with a rate, most of them small, a separate search from other random starts gave one over ten times higher in 1 (2%), by 300,000 times, and over ten times lower in 2.", "DFT refines only the potential's lowest saddle for a stage, unless that fails. "], "molecules": {"RuClF4": {"spin": "quartet", "reacting_bonds": ["Ru–F 1.83 Å, order 0.88"], "charges_e": ["Ru +0.91"], "dipole_D": 0.94, "symmetry_number": 4}, "HCl": {"spin": "singlet", "reacting_bonds": ["H–Cl 1.28 Å, order 0.99"], "dipole_D": 1.26, "symmetry_number": 1}, "RuCl2F3": {"spin": "quartet", "reacting_bonds": ["Ru–Cl 2.20 Å, order 1.15"], "charges_e": ["Ru +0.82"], "dipole_D": 1.41, "symmetry_number": 1}, "HF": {"spin": "singlet", "reacting_bonds": ["H–F 0.93 Å, order 0.97"], "dipole_D": 1.9, "symmetry_number": 1}}, "reaction_enthalpy_at_298_K_kJ_mol": {"ωB97M-V": -25.6, "PW6B95-D3(BJ)": -35.1, "PBE0-D3(BJ)": -35.6, "r²SCAN-D4": -26.2, "CCSD(T)": -35.5, "range": "10.0 kJ/mol, 32% of their mean size", "signs": "agree"}, "of_which_zero_point_kJ_mol": 3.8, "reaction_entropy_at_298_K_J_mol_K": 9.7, "ωB97M-V_reaction_free_energy_at_1_bar_kJ_mol": {"100 °C": -29.1, "200 °C": -30.0, "300 °C": -31.0, "400 °C": -31.9}, "paths": [{"whole_spin": "quartet", "tries": 240, "path": "The lowest found. A lower one may exist.", "stages": [{"saddle_between": "the reactants' complex and the products' complex, by descents in DFT", "imaginary_mode_cm-1": "734i", "enthalpy_over_the_free_reactants_at_298_K_kJ_mol": {"ωB97M-V": -31.3, "PW6B95-D3(BJ)": -32.4, "PBE0-D3(BJ)": -39.1, "r²SCAN-D4": -50.4, "CCSD(T)": -31.4, "range": "19.1 kJ/mol, 52% of their mean size", "signs": "agree"}, "of_which_zero_point_kJ_mol": 1.2, "entropy_at_298_K_J_mol_K": -146.0, "parting": ["Ru–F 1.99 Å, order 0.54", "H–Cl 1.46 Å, order 0.61"], "forming": ["Ru–Cl 2.46 Å, order 0.62", "H–F 1.29 Å, order 0.29"], "charge_on_the_first_reactants_atoms_e": -0.08, "spin_on_them": 2.97, "structure_Å": "Ru 0.00 0.00 0.00; Cl 1.57 -1.49 0.05; F 0.93 1.22 1.26; F -0.87 -0.72 1.44; F -1.12 -0.85 -1.14; F 0.78 0.91 -1.38; Cl -1.37 2.02 0.36; H -0.10 1.98 1.08"}], "lowest_complexes_found": [{"what": "the products' complex", "enthalpy_over_the_free_reactants_at_298_K_kJ_mol": {"ωB97M-V": -80.3, "PW6B95-D3(BJ)": -83.4, "PBE0-D3(BJ)": -82.3, "r²SCAN-D4": -85.6, "range": "5.3 kJ/mol, 6% of their mean size", "signs": "agree"}, "entropy_at_298_K_J_mol_K": -125.5, "parting": ["Ru–F 2.29 Å, order 0.26", "H–Cl 3.95 Å, order 0.00"], "forming": ["Ru–Cl 2.20 Å, order 1.16", "H–F 0.94 Å, order 0.90"], "charge_on_the_first_reactants_atoms_e": -0.12, "spin_on_them": 2.76}, {"what": "the reactants' complex", "enthalpy_over_the_free_reactants_at_298_K_kJ_mol": {"ωB97M-V": -52.3, "PW6B95-D3(BJ)": -49.6, "PBE0-D3(BJ)": -50.2, "r²SCAN-D4": -57.8, "range": "8.2 kJ/mol, 16% of their mean size", "signs": "agree"}, "entropy_at_298_K_J_mol_K": -121.8, "parting": ["Ru–F 1.85 Å, order 0.82", "H–Cl 1.29 Å, order 0.94"], "forming": ["Ru–Cl 2.61 Å, order 0.41", "H–F 2.48 Å, order 0.00"], "charge_on_the_first_reactants_atoms_e": -0.23, "spin_on_them": 3.0}]}], "rates": {"°C": [100, 200, 300, 400], "log10_rate_constant_cm3_per_molecule_and_s": {"ωB97M-V": [-9.9, -10.4, -10.9, -11.1], "PW6B95-D3(BJ)": [-9.8, -10.3, -10.8, -11.1], "PBE0-D3(BJ)": [-9.5, -9.8, -10.2, -10.6], "r²SCAN-D4": [-9.4, -9.4, -9.5, -9.8], "CCSD(T)": [-9.8, -10.4, -10.9, -11.1], "range": [0.5, 1.0, 1.4, 1.3]}, "ωB97M-V_log10_chance_per_collision": [-0.4, -1.1, -1.6, -1.9], "ωB97M-V_limited_at_300_°C_by": "a saddle", "ωB97M-V_tunnelling_factor_at_the_highest_saddle": [1.0, 1.0, 1.0, 1.0]}, "doubts": ["Some of these results are doubtful; see the notes after them."], "notes_on_the_results": {"doubts": ["Its highest saddle lies below the free reactants in electronic energy, where transition-state theory overstates the rate. No barrier was sought on the way into the complex before it."]}, "run_times": ["search over shapes, conformers and spins, with the learned potential OrbMol-v2, 4 runs (2 to 6 atoms): 10 to 31 s each on 4 vCPUs (AMD EPYC).", "ωB97X-D3(BJ) relaxations and vibrations, and single points in four functionals, in PySCF, 2 runs (6 atoms): 6,311 to 6,607 s each on 16 vCPUs (AMD EPYC).", "ωB97X-D3(BJ) relaxations and vibrations, and single points in four functionals, in PySCF, 2 runs (2 atoms): 8 to 10 s each on 4 vCPUs (AMD EPYC).", "search for a reaction's path, with the learned potential OrbMol-v2, 2 runs (8 atoms): 209 to 374 s each on 16 vCPUs (AMD EPYC).", "ωB97X-D3(BJ) saddle search and vibrations, and single points in four functionals, in PySCF (8 atoms): 2,315 s on 8 vCPUs (AMD EPYC).", "ωB97X-D3(BJ) relaxation of a complex, its vibrations, and single points in four functionals, in PySCF, 2 runs (8 atoms): 1,221 to 1,538 s each on 8 vCPUs (AMD EPYC).", "CCSD(T) in a triple-zeta basis, and MP2 in that and a quadruple-zeta one, in PySCF (8 atoms): 8,831 s on 32 vCPUs (Intel Xeon).", "CCSD(T) in a triple-zeta basis, and MP2 in that and a quadruple-zeta one, in PySCF, 2 runs (6 atoms): 3,148 to 4,058 s each on 16 vCPUs (AMD EPYC).", "CCSD(T) in a triple-zeta basis, and MP2 in that and a quadruple-zeta one, in PySCF, 2 runs (2 atoms): 4 s each on 4 vCPUs (AMD EPYC)."]}